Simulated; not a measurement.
{"series": "Reactions of Al(C2H5)3 in the gas: abstraction at C–H", "what_changes": "the other molecule", "about": "These values are gathered from the members' own records, and the series may have further members that aren't given here. A pair of members is compared in the methods that have both. The methods disagree on it if two put it in opposite orders, each by more than any stated margin, and it's otherwise too close to tell if one is within that margin. Signs are counted likewise. A percentage is null where the mean size is within the margin. Agreement between methods doesn't show that they're right.", "quantities": [{"quantity": "the reaction's enthalpy at 298 K, in kJ/mol", "methods_and_checks": ["Single points in def2-TZVPD in PySCF, on ωB97X-D3(BJ) structures (or in a few cases ωB97X-V's) that the learned potential OrbMol-v2 proposed, with harmonic thermal terms. Each is one reaction of free molecules in the gas, which was listed by rule, and the pair may react faster in another way. Against measurements on small molecules, ωB97M-V missed three of our five marks. Its reaction enthalpies are off by 7 kJ/mol on average (8%) in 27 cases with no transition metal, which passed, and by 20 (24%) in 14 with one, which missed. Its 16 rates of abstraction are off threefold on average, which passed. Its 12 other rates are off twentyfold, and their changes between like cases by 106%, which missed. The worst are its only two of transition metals: Ti(NMe2)4 with NH3 is ten million times too slow, for no known reason, and Fe(CO)4 with H2, which changes spin, 20,000 times too fast. Its 20 activation energies are off by 7 kJ/mol (42%), which missed. In that order CCSD(T), which lacks that Ti case, is off by 6%, 16%, elevenfold, eightfold and 21%. Four more cases have no calculated rate. Nearly all the rates are of silanes and germanes, and none is of Mo, W, Ru, Rh or Ir, nor of an exchange between centres, a silylation, an addition to an oxo or a transfer of O."], "members": [{"member": "Al(C2H5)3 + Br → Al(C2H4)(C2H5)2 + HBr", "note": "Its own record has doubts.", "ωB97M-V": 1.5, "PW6B95-D3(BJ)": -13.5, "PBE0-D3(BJ)": -13.6, "r²SCAN-D4": -25.2}, {"member": "Al(C2H5)3 + Br → Al(CH3CH)(C2H5)2 + HBr", "note": "Its own record has doubts.", "ωB97M-V": 27.7, "PW6B95-D3(BJ)": 19.8, "PBE0-D3(BJ)": 15.1, "r²SCAN-D4": 1.6}, {"member": "Al(C2H5)3 + CF3 → Al(C2H4)(C2H5)2 + CHF3", "ωB97M-V": -85.4, "PW6B95-D3(BJ)": -87.5, "PBE0-D3(BJ)": -81.1, "r²SCAN-D4": -80.6}, {"member": "Al(C2H5)3 + CF3 → Al(CH3CH)(C2H5)2 + CHF3", "ωB97M-V": -59.3, "PW6B95-D3(BJ)": -54.2, "PBE0-D3(BJ)": -52.4, "r²SCAN-D4": -53.9}, {"member": "Al(C2H5)3 + CH3 → Al(C2H4)(C2H5)2 + CH4", "ωB97M-V": -79.0, "PW6B95-D3(BJ)": -91.1, "PBE0-D3(BJ)": -82.3, "r²SCAN-D4": -80.1}, {"member": "Al(C2H5)3 + CH3 → Al(CH3CH)(C2H5)2 + CH4", "ωB97M-V": -52.9, "PW6B95-D3(BJ)": -57.8, "PBE0-D3(BJ)": -53.6, "r²SCAN-D4": -53.3}, {"member": "Al(C2H5)3 + Cl → Al(C2H4)(C2H5)2 + HCl", "note": "Its own record has doubts.", "ωB97M-V": -71.5, "PW6B95-D3(BJ)": -80.6, "PBE0-D3(BJ)": -78.9, "r²SCAN-D4": -88.2}, {"member": "Al(C2H5)3 + Cl → Al(CH3CH)(C2H5)2 + HCl", "note": "Its own record has doubts.", "ωB97M-V": -45.4, "PW6B95-D3(BJ)": -47.3, "PBE0-D3(BJ)": -50.2, "r²SCAN-D4": -61.4}, {"member": "Al(C2H5)3 + F → Al(C2H4)(C2H5)2 + HF", "note": "Its own record has doubts.", "ωB97M-V": -200.9, "PW6B95-D3(BJ)": -210.3, "PBE0-D3(BJ)": -204.9, "r²SCAN-D4": -215.4}, {"member": "Al(C2H5)3 + F → Al(CH3CH)(C2H5)2 + HF", "note": "Its own record has doubts.", "ωB97M-V": -174.7, "PW6B95-D3(BJ)": -177.1, "PBE0-D3(BJ)": -176.2, "r²SCAN-D4": -188.7}, {"member": "Al(C2H5)3 + H → Al(C2H4)(C2H5)2 + H2", "ωB97M-V": -71.4, "PW6B95-D3(BJ)": -82.9, "PBE0-D3(BJ)": -71.2, "r²SCAN-D4": -88.9}, {"member": "Al(C2H5)3 + H → Al(CH3CH)(C2H5)2 + H2", "ωB97M-V": -45.3, "PW6B95-D3(BJ)": -49.6, "PBE0-D3(BJ)": -42.5, "r²SCAN-D4": -62.1}, {"member": "Al(C2H5)3 + NH2 → Al(C2H4)(C2H5)2 + NH3", "note": "Its own record has doubts.", "ωB97M-V": -87.4, "PW6B95-D3(BJ)": -96.1, "PBE0-D3(BJ)": -90.8, "r²SCAN-D4": -90.3}, {"member": "Al(C2H5)3 + NH2 → Al(CH3CH)(C2H5)2 + NH3", "note": "Its own record has doubts.", "ωB97M-V": -61.3, "PW6B95-D3(BJ)": -62.9, "PBE0-D3(BJ)": -62.1, "r²SCAN-D4": -63.5}, {"member": "Al(C2H5)3 + O → Al(C2H4)(C2H5)2 + OH (O as a triplet)", "note": "Its own record has doubts.", "ωB97M-V": -70.0, "PW6B95-D3(BJ)": -77.9, "PBE0-D3(BJ)": -78.7, "r²SCAN-D4": -95.0}, {"member": "Al(C2H5)3 + O → Al(CH3CH)(C2H5)2 + OH (O as a triplet)", "note": "Its own record has doubts.", "ωB97M-V": -43.9, "PW6B95-D3(BJ)": -44.6, "PBE0-D3(BJ)": -50.1, "r²SCAN-D4": -68.2}, {"member": "Al(C2H5)3 + OH → Al(C2H4)(C2H5)2 + H2O", "note": "Its own record has doubts.", "ωB97M-V": -129.9, "PW6B95-D3(BJ)": -138.3, "PBE0-D3(BJ)": -134.1, "r²SCAN-D4": -138.5}, {"member": "Al(C2H5)3 + OH → Al(CH3CH)(C2H5)2 + H2O", "note": "Its own record has doubts.", "ωB97M-V": -103.8, "PW6B95-D3(BJ)": -105.0, "PBE0-D3(BJ)": -105.4, "r²SCAN-D4": -111.7}], "agreement": {"margin": 4.0, "all methods": {"on_each_member's_sign": {"agree": 16, "disagree": 0, "too_close_to_tell": 2}, "on_each_pair's_order": {"agree": 125, "disagree": 16, "too_close_to_tell": 12}}, "PW6B95-D3(BJ) against ωB97M-V": {"on_each_member's_sign": {"agree": 17, "disagree": 0, "too_close_to_tell": 1}, "on_each_pair's_order": {"agree": 143, "disagree": 0, "too_close_to_tell": 10}, "mean_difference": -5.78, "mean_absolute_difference_as_percent_of_the_mean_size": 8.1, "mean_absolute_difference_in_changes_between_members_as_percent_of_their_mean_size": 9.8}, "PBE0-D3(BJ) against ωB97M-V": {"on_each_member's_sign": {"agree": 17, "disagree": 0, "too_close_to_tell": 1}, "on_each_pair's_order": {"agree": 135, "disagree": 0, "too_close_to_tell": 18}, "mean_difference": -3.34, "mean_absolute_difference_as_percent_of_the_mean_size": 6.3, "mean_absolute_difference_in_changes_between_members_as_percent_of_their_mean_size": 10.6}, "r²SCAN-D4 against ωB97M-V": {"on_each_member's_sign": {"agree": 16, "disagree": 0, "too_close_to_tell": 2}, "on_each_pair's_order": {"agree": 125, "disagree": 14, "too_close_to_tell": 14}, "mean_difference": -11.7, "mean_absolute_difference_as_percent_of_the_mean_size": 16.4, "mean_absolute_difference_in_changes_between_members_as_percent_of_their_mean_size": 20.9}}}, {"quantity": "the enthalpy of the fastest path's highest saddle over the free reactants at 298 K, in kJ/mol", "methods_and_checks": ["Single points in def2-TZVPD in PySCF, on ωB97X-D3(BJ) structures (or in a few cases ωB97X-V's) that the learned potential OrbMol-v2 proposed, with harmonic thermal terms. Each is one reaction of free molecules in the gas, which was listed by rule, and the pair may react faster in another way. Against measurements on small molecules, ωB97M-V missed three of our five marks. Its reaction enthalpies are off by 7 kJ/mol on average (8%) in 27 cases with no transition metal, which passed, and by 20 (24%) in 14 with one, which missed. Its 16 rates of abstraction are off threefold on average, which passed. Its 12 other rates are off twentyfold, and their changes between like cases by 106%, which missed. The worst are its only two of transition metals: Ti(NMe2)4 with NH3 is ten million times too slow, for no known reason, and Fe(CO)4 with H2, which changes spin, 20,000 times too fast. Its 20 activation energies are off by 7 kJ/mol (42%), which missed. In that order CCSD(T), which lacks that Ti case, is off by 6%, 16%, elevenfold, eightfold and 21%. Four more cases have no calculated rate. Nearly all the rates are of silanes and germanes, and none is of Mo, W, Ru, Rh or Ir, nor of an exchange between centres, a silylation, an addition to an oxo or a transfer of O."], "members": [{"member": "Al(C2H5)3 + Br → Al(C2H4)(C2H5)2 + HBr", "note": "Its own record has doubts.", "ωB97M-V": -3.4, "PW6B95-D3(BJ)": -26.0, "PBE0-D3(BJ)": -31.4, "r²SCAN-D4": -45.7}, {"member": "Al(C2H5)3 + CF3 → Al(C2H4)(C2H5)2 + CHF3", "ωB97M-V": 7.2, "PW6B95-D3(BJ)": 5.7, "PBE0-D3(BJ)": 4.5, "r²SCAN-D4": -6.6}, {"member": "Al(C2H5)3 + CF3 → Al(CH3CH)(C2H5)2 + CHF3", "ωB97M-V": 12.3, "PW6B95-D3(BJ)": 9.9, "PBE0-D3(BJ)": 7.7, "r²SCAN-D4": -1.5}, {"member": "Al(C2H5)3 + CH3 → Al(C2H4)(C2H5)2 + CH4", "ωB97M-V": 39.4, "PW6B95-D3(BJ)": 27.1, "PBE0-D3(BJ)": 25.3, "r²SCAN-D4": 25.1}, {"member": "Al(C2H5)3 + CH3 → Al(CH3CH)(C2H5)2 + CH4", "ωB97M-V": 36.1, "PW6B95-D3(BJ)": 25.0, "PBE0-D3(BJ)": 19.9, "r²SCAN-D4": 19.5}, {"member": "Al(C2H5)3 + F → Al(CH3CH)(C2H5)2 + HF", "note": "Its own record has doubts.", "ωB97M-V": -200.3, "PW6B95-D3(BJ)": -201.3, "PBE0-D3(BJ)": -199.1, "r²SCAN-D4": -216.7}, {"member": "Al(C2H5)3 + H → Al(C2H4)(C2H5)2 + H2", "ωB97M-V": 6.7, "PW6B95-D3(BJ)": -14.1, "PBE0-D3(BJ)": -14.0, "r²SCAN-D4": -35.3}, {"member": "Al(C2H5)3 + H → Al(CH3CH)(C2H5)2 + H2", "ωB97M-V": 16.8, "PW6B95-D3(BJ)": 7.5, "PBE0-D3(BJ)": 3.1, "r²SCAN-D4": -13.3}, {"member": "Al(C2H5)3 + NH2 → Al(C2H4)(C2H5)2 + NH3", "note": "Its own record has doubts.", "ωB97M-V": -94.5, "PW6B95-D3(BJ)": -107.3, "PBE0-D3(BJ)": -111.8, "r²SCAN-D4": -120.1}, {"member": "Al(C2H5)3 + NH2 → Al(CH3CH)(C2H5)2 + NH3", "note": "Its own record has doubts.", "ωB97M-V": -62.8, "PW6B95-D3(BJ)": -69.5, "PBE0-D3(BJ)": -78.9, "r²SCAN-D4": -88.9}, {"member": "Al(C2H5)3 + O → Al(C2H4)(C2H5)2 + OH (O as a triplet)", "note": "Its own record has doubts.", "ωB97M-V": -155.4, "PW6B95-D3(BJ)": -171.8, "PBE0-D3(BJ)": -174.8, "r²SCAN-D4": -215.1}, {"member": "Al(C2H5)3 + O → Al(CH3CH)(C2H5)2 + OH (O as a triplet)", "note": "Its own record has doubts.", "ωB97M-V": -150.5, "PW6B95-D3(BJ)": -161.8, "PBE0-D3(BJ)": -166.6, "r²SCAN-D4": -203.5}, {"member": "Al(C2H5)3 + OH → Al(C2H4)(C2H5)2 + H2O", "note": "Its own record has doubts.", "ωB97M-V": -166.5, "PW6B95-D3(BJ)": -176.0, "PBE0-D3(BJ)": -178.6, "r²SCAN-D4": -194.4}, {"member": "Al(C2H5)3 + OH → Al(CH3CH)(C2H5)2 + H2O", "note": "Its own record has doubts.", "ωB97M-V": -132.5, "PW6B95-D3(BJ)": -136.7, "PBE0-D3(BJ)": -144.6, "r²SCAN-D4": -161.7}], "agreement": {"margin": 4.0, "all methods": {"on_each_member's_sign": {"agree": 9, "disagree": 3, "too_close_to_tell": 2}, "on_each_pair's_order": {"agree": 83, "disagree": 4, "too_close_to_tell": 4}}, "PW6B95-D3(BJ) against ωB97M-V": {"on_each_member's_sign": {"agree": 12, "disagree": 1, "too_close_to_tell": 1}, "on_each_pair's_order": {"agree": 87, "disagree": 0, "too_close_to_tell": 4}, "mean_difference": -10.1, "mean_absolute_difference_as_percent_of_the_mean_size": 13.1, "mean_absolute_difference_in_changes_between_members_as_percent_of_their_mean_size": 7.9}, "PBE0-D3(BJ) against ωB97M-V": {"on_each_member's_sign": {"agree": 11, "disagree": 1, "too_close_to_tell": 2}, "on_each_pair's_order": {"agree": 85, "disagree": 1, "too_close_to_tell": 5}, "mean_difference": -13.7, "mean_absolute_difference_as_percent_of_the_mean_size": 17.9, "mean_absolute_difference_in_changes_between_members_as_percent_of_their_mean_size": 8.5}, "r²SCAN-D4 against ωB97M-V": {"on_each_member's_sign": {"agree": 9, "disagree": 3, "too_close_to_tell": 2}, "on_each_pair's_order": {"agree": 84, "disagree": 4, "too_close_to_tell": 3}, "mean_difference": -29.3, "mean_absolute_difference_as_percent_of_the_mean_size": 37.9, "mean_absolute_difference_in_changes_between_members_as_percent_of_their_mean_size": 16.9}}}]}